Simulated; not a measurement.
{"formula": "Sr4Ga2O7", "space_group": "P2_1/c", "property": "band gap", "method": {"name": "HSE06, without phonons or spin–orbit coupling, but for the values that name the coupling", "program": "dft", "known_error": "In our tests on crystals other than halides to which it gave 4 to 6 eV, HSE06 missed 14 measured band gaps by 0.4 eV on average, nearly always too narrow, and 28 edges of absorption by as much, either way."}, "structure": {"cell": {"a": 16.947, "b": 10.21, "c": 7.01, "beta": 97.86}, "sites": [["Sr", "4e", 0.0888, 0.2074, 0.994], ["Sr", "4e", 0.0922, 0.5671, 0.1493], ["Sr", "4e", 0.242, 0.7139, 0.4609], ["Sr", "4e", 0.2523, 0.0475, 0.2935], ["Sr", "4e", 0.407, 0.2333, 0.0445], ["Sr", "4e", 0.4161, 0.6057, 0.148], ["Ga", "4e", 0.0685, 0.57, 0.7072], ["Ga", "4e", 0.268, 0.0629, 0.7991], ["Ga", "4e", 0.4115, 0.5759, 0.6855], ["O", "2a", 0, 0, 0], ["O", "4e", 0.0098, 0.1391, 0.6588], ["O", "4e", 0.1104, 0.0817, 0.3291], ["O", "4e", 0.1415, 0.6987, 0.6935], ["O", "4e", 0.1851, 0.0335, 0.937], ["O", "4e", 0.2523, 0.5616, 0.1076], ["O", "4e", 0.2925, 0.2269, 0.731], ["O", "4e", 0.336, 0.6797, 0.7769], ["O", "4e", 0.3622, 0.5057, 0.4502], ["O", "4e", 0.4254, 0.062, 0.3567], ["O", "4e", 0.4962, 0.681, 0.6708]], "relaxed_in": "r²SCAN", "starting_structure": "a guess, made by putting other elements into another crystal's structure, and relaxing or resizing it with learned potentials"}, "values": {"band_gap_eV": 4.79, "gap_type": "direct", "valence_top_at": "Γ", "conduction_bottom_at": "Γ", "least_direct_gap_eV": 4.79, "band_gap_with_spin_orbit_eV": 4.78}, "ground_state": {"method": "r²SCAN", "program": "dft", "energy_above_hull_meV_per_atom": 0, "band_gap_eV": 3.82, "magnetic_order": "none"}, "notes_on_the_results": {"notes": ["The gap with spin–orbit coupling is HSE06's, less the 0.01 eV that the coupling takes from the gap in r²SCAN on this structure."]}, "run_times": {"this_property": ["HSE06 single point with band energies (78 atoms, 4 k-points, bands at 6 k-points): 91 s on 32 vCPUs (AMD EPYC).", "r²SCAN+SOC single point with band energies (78 atoms, 12 k-points, with a search for the band edges over many further k-points): 1.9 min on 16 vCPUs (AMD EPYC).", "Together these used 80 vCPU-minutes.", "Of these, the runs added for a study of the band edges with spin–orbit coupling (methods run: r²SCAN+SOC) used 31 vCPU-minutes.", "A calculation may also rest on runs that weren't added for it."]}}